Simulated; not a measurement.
{"formula": "BaNiGa", "space_group": "P2_1/c", "property": "Bader charges", "method": {"name": "r²SCAN, with Bader's analysis of the density", "program": "our DFT code", "known_error": "In our tests on over 100 crystals, our DFT code's and VASP's mean charges of an element differed by 0.01 e in the median, and by about 0.3 e at most, in perchlorates, where our DFT code's match a calculation with all the electrons."}, "notes": ["A Bader charge is not an oxidation state: in a salt it's usually smaller, and in an alloy it also counts how the atoms share the space.", "Our own script averages the atoms' charges, and gives any maximum of the density on a bond between two like atoms of a non-metal or metalloid to those atoms.", "Electrons between the atoms, as in an electride, count as an atom's unless the density has a maximum there."], "values": {"mean_charges_e": {"Ba": 1.17, "Ni": -0.72, "Ga": -0.45}, "mean_basin_volumes_Å3": {"Ba": 29.4, "Ni": 20.4, "Ga": 26.3}}, "structure": {"cell": {"a": 6.768, "b": 6.807, "c": 7.89, "beta": 123.09}, "sites": [["Ba", "4e", 0.1867, 0.1337, 0.3938], ["Ni", "4e", 0.3937, 0.5997, 0.3402], ["Ga", "4e", 0.3443, 0.6593, 0.6108]], "relaxed_in": "r²SCAN", "starting_structure": "a guess, made by putting other elements into another crystal's structure, and relaxing or resizing it with learned potentials"}, "ground_state": {"method": "r²SCAN", "program": "our DFT code", "energy_above_hull_meV_per_atom": 0, "magnetic_order": "none"}, "notes_on_the_results": {"notes": ["The remaining notes are on the crystal's structure and ground state.", "An estimate puts this formula's other structure higher. It rests on a stored DFT result in our DFT code's r²SCAN+rVV10, shifted by a fit to the scale of our DFT code's r²SCAN. Only the shift depends on a structure that a learned potential relaxed."]}, "run_times": {"this_property": ["Our DFT code, r²SCAN single point with Bader charges (12 atoms, 300 k-points): 22 s on 16 vCPUs (AMD EPYC)."]}}